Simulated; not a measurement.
{"formula": "TcO(SO4)", "space_group": "C2/c", "property": "Bader charges", "method": {"name": "r²SCAN, with Bader's analysis of the density", "program": "our DFT code", "known_error": "In our tests on over 100 crystals, our DFT code's and VASP's mean charges of an element differed by 0.01 e in the median, and by about 0.3 e at most, in perchlorates, where our DFT code's match a calculation with all the electrons."}, "notes": ["Sites are numbered by element in the order of the structure's list, and are given only where an element's atoms differ by 0.05 e or more.", "A Bader charge is not an oxidation state: in a salt it's usually smaller, and in an alloy it also counts how the atoms share the space.", "Our own script averages the atoms' charges, and gives any maximum of the density on a bond between two like atoms of a non-metal or metalloid to those atoms.", "The remaining notes are on the crystal's structure and ground state.", "r²SCAN can choose the wrong magnetic order, or give one to a crystal that really has none."], "caution": "The crystal's structure or ground state is in some doubt; see the notes after the results.", "structure": {"cell": {"a": 5.144, "b": 13.869, "c": 9.625, "beta": 88.92}, "sites": [["Tc", "4c", 0.25, 0.25, 0], ["Tc", "4e", 0, 0.583, 0.25], ["S", "8f", 0.2387, 0.1096, 0.5662], ["O", "8f", 0.0272, 0.147, 0.9076], ["O", "8f", 0.075, 0.3101, 0.409], ["O", "8f", 0.197, 0.3309, 0.8451], ["O", "8f", 0.2244, 0.4673, 0.3338], ["O", "8f", 0.2569, 0.0721, 0.4222]], "relaxed_in": "r²SCAN", "starting_structure": "a guess, made by putting other elements into another crystal's structure, and relaxing or resizing it with learned potentials"}, "values": {"mean_charges_e": {"Tc": 2.21, "S": 4.12, "O": -1.27}, "charges_of_unlike_sites_e": {"O1": -1.33, "O2": -1.33, "O3": -0.93, "O4": -1.38, "O5": -1.35}, "mean_basin_volumes_Å3": {"Tc": 11.0, "S": 3.4, "O": 14.3}}, "ground_state": {"method": "r²SCAN", "program": "our DFT code", "energy_above_hull_meV_per_atom": 0, "magnetic_order": "ferrimagnetic"}, "notes_on_the_results": {"notes": ["The remaining notes are on the crystal's structure and ground state.", "Without a U, the gap in r²SCAN of a compound with moments on an open d shell can be several times too narrow."]}, "run_times": {"this_property": ["Our DFT code, r²SCAN single point with Bader charges (28 atoms, 108 k-points, spin-polarised): 44 s on 16 vCPUs (Intel Xeon)."]}}